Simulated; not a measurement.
{"material": "Pm-3m TlBr(100) on P4/nmm NdSF(001)", "family": "junctions of semiconductors and insulators", "design": {"substrate": "NdSF", "film": "TlBr", "fit": 1}, "method": "One abrupt interface between two stoichiometric slabs in vacuum, at 0 K, with the film strained to the substrate. Indices are on the axes of each space group's standard setting. Each crystal was relaxed beforehand in r²SCAN+rVV10 in VASP. The learned potential PET-MAD ranked its faces and endings, and with D3 chose the arrangement, and but for magnetic metals and some other magnets set the film's thinning and inner displacements and each slab's far face, which DFT holds as they are. r²SCAN+rVV10 in our DFT code (PAW, 480 eV, dipole correction) relaxed up to 6 Å on each side of the interface, and the same atoms of each slab alone, for up to three pairs of endings. The values are those of the pair with the highest work of separation less the cost of its two cuts, which is the potential's less what the bare slabs gain in DFT. Band edges are those of the unstrained bulk crystals in HSE06, plus any spin–orbit shift, lined up by the atoms' potentials in each slab's middle, and followed to the interface along any field there. The spin–orbit shifts of TlBr are HSE06's own, on that build. They're how far the whole zone's edges move, against the mean potential, when the coupling is turned on. The spin–orbit shifts of NdSF are from r²SCAN in VASP.", "check_against_measurements": {"summary": "The valence offsets were compared with published measurements on 103 pairs, whatever face was measured, and the conduction offsets on 40, many of them derived from measured gaps. They were 0.91 and 0.93 eV off (root mean square). Half of the valence offsets were within 0.38 eV, but 19 missed by over 1 eV, and the worst by 3.9 eV. Sorted afterwards, those with a face that is said to be made neutral by a partly filled plane, or with a warning of a field, did no better than predicting no change, and those with a gap of over 6 eV were about 1.2 eV off. The work and the dipole are unchecked. About a fifth of the library was added after this comparison: most of its magnets, ordered alloys and semimetals, every crystal of over 24 atoms, and those with Pr, Nd or a noble gas.", "properties": {"valence offset": {"bar": "missed, with a mean error in a change of 0.92 eV, against a bar of 0.35 and 1.76 for predicting no change", "least_change_taken_as_resolved": "0.95 eV"}, "conduction offset": {"bar": "missed, with a mean error in a change of 0.70 eV, against a bar of 0.35 and 1.42 for predicting no change", "least_change_taken_as_resolved": "0.95 eV"}}}, "warnings": ["The 4f electrons of Nd are held in the core, as for a trivalent atom, by pslibrary's PAW files with an added f projector that was set by agreement with VASP.", "In real NdSF, 4f levels can lie inside this gap, which may then be narrower, and neither code has them.", "Nothing tests how far the two crystals would react in time, or whether this interface could be grown. Other faces, endings or oxygen contents can give very different values."], "caution": "Some of these results are doubtful; see the notes after them.", "substrate": {"formula": "NdSF", "space_group": "P4/nmm", "lattice_lengths_A": [3.932, 3.932, 6.899], "face": "(001)", "cells_in_the_ending": 1, "outer_planes_before_relaxing": "S, Nd at 0.9 Å, F₂ at 2.4 Å", "on_the_relaxed_bare_face": "each element's outermost atom lies at a depth of 0.0 Å for S, 0.9 Å for Nd and 2.5 Å for F", "hse06_gap_eV": 2.05, "r2scan_rvv10_gap_without_spin_orbit_coupling_eV": 1.61, "spin_orbit_coupling_included": true, "bare_ionisation_energy_eV": 6.93, "bare_electron_affinity_eV": 4.88}, "film": {"formula": "TlBr", "space_group": "Pm-3m", "lattice_lengths_A": [3.952, 3.952, 3.952], "face": "(100)", "cells_in_the_ending": 2, "outer_planes_before_relaxing": "Tl, Br₂ at 2.0 Å", "on_the_relaxed_bare_face": "each element's outermost atom lies at a depth of 0.0 Å for Tl and 1.5 Å for Br", "note": "The lattice lengths are the unstrained crystal's, and the bare levels the strained film's.", "hse06_gap_eV": 1.81, "r2scan_rvv10_gap_without_spin_orbit_coupling_eV": 2.19, "spin_orbit_coupling_included": true, "bare_ionisation_energy_eV": 4.97, "bare_electron_affinity_eV": 3.17}, "fit": "2 cells of TlBr(100) on 2 of NdSF(001), with [01-1] along [110], in 30.9 Å² and 56 atoms; the film is strained by −0.5% and −0.5% in the plane and +0.5% along its normal", "values": {"valence_offset_eV": 1.27, "conduction_offset_eV": 1.03, "work_of_separation_J_per_m2": 0.29, "shortest_distance_across_A": 3.61, "interface_dipole_eV": -0.68, "alignment": "staggered (type II), with the lower conduction edge in NdSF and the higher valence edge in TlBr"}, "standard_errors": {}, "definitions": {"valence_offset_eV": "The film's valence edge less the substrate's.", "conduction_offset_eV": "The film's conduction edge less the substrate's.", "work_of_separation_J_per_m2": "The energy to part the interface into two relaxed slabs, with the film still strained.", "shortest_distance_across_A": "The shortest distance between an atom of the substrate and one of the film.", "interface_dipole_eV": "How far joining raises the film's levels against the substrate's, from where a common vacuum level puts them."}, "search": ["the learned potential PET-MAD, with D3's dispersion, relaxed 32 placings, and has a work of separation of 0.26 J/m² for this one", "NdSF ends, before relaxing and in one cell of its face, in S, Nd at 0.9 Å, F₂ at 2.4 Å", "TlBr(100) is made neutral by a partly filled outer plane, and ends, before relaxing and in 2 cells of its face, in Tl, Br₂ at 2.0 Å", "the potential has no spin, and was given La in place of Nd"], "other_endings": [], "bonding": "shortest distance across 3.61 Å (Tl–Nd, the film's atom first); contacts within 1.17 times their covalent radii and 0.7 Å of both atoms' shortest: Tl–Nd 3.2 per nm² at 3.61 Å", "structure": {"cell_A": [[3.932, 3.932, 0.0], [-3.932, 3.932, 0.0], [0.0, 0.0, 56.0]], "symbols": "S Nd F F Nd S S Nd F F Nd S S Nd F F Nd S S Nd F F Nd S S Nd F F Nd S S Nd F F Nd S Tl Br Br Tl Tl Br Br Tl Tl Br Br Tl Tl Br Br Tl Tl Br Br Tl", "substrate_atoms": 36, "positions_from_the_learned_potential_A": [[-1.96, 3.93, 7.41], [0.01, 1.96, 8.37], [-3.93, 3.93, 10.03], [-1.96, 5.89, 10.02], [-1.97, 3.93, 11.67], [-0.0, 1.97, 12.56], [-1.97, 3.93, 14.62], [-0.0, 1.97, 15.47], [0.0, 0.0, 17.04], [-1.97, 5.9, 17.04], [-1.97, 3.93, 18.61], [-0.0, 1.97, 19.46], [-1.97, 3.93, 21.51], [0.0, 1.96, 22.4], [-0.0, 7.86, 24.06], [1.97, 1.97, 24.06], [-1.96, 3.93, 25.69], [0.0, 1.96, 26.67], [1.97, 3.93, 7.41], [0.01, 5.89, 8.37], [0.01, 3.93, 10.03], [1.97, 5.89, 10.02], [1.97, 3.93, 11.67], [-0.0, 5.9, 12.56], [1.97, 3.93, 14.62], [-0.0, 5.9, 15.47], [-0.0, 3.93, 17.04], [1.97, 5.9, 17.04], [1.97, 3.93, 18.61], [-0.0, 5.9, 19.46], [1.97, 3.93, 21.51], [0.0, 5.9, 22.4], [0.01, 3.93, 24.06], [1.97, 5.89, 24.06], [1.97, 3.93, 25.7], [0.0, 5.9, 26.66], [2.1, 4.01, 48.59], [0.13, 5.97, 47.02], [0.13, 2.04, 47.02], [2.1, 4.0, 44.73], [-1.84, 4.01, 45.21], [0.13, 5.97, 42.95], [0.13, 2.04, 42.95], [2.1, 4.01, 40.96], [-1.84, 4.01, 40.96], [0.13, 5.97, 38.98], [0.13, 2.04, 38.98], [2.1, 4.01, 36.99], [-1.84, 4.01, 36.99], [0.13, 5.97, 35.01], [0.13, 2.04, 35.01], [2.1, 4.01, 32.68], [-1.83, 4.0, 33.16], [0.13, 5.97, 30.95], [0.14, 2.05, 30.95], [-1.79, 4.03, 29.38]], "relaxed_positions_A": [[-1.96, 3.93, 7.41], [0.01, 1.96, 8.37], [-3.93, 3.93, 10.03], [-1.96, 5.89, 10.02], [-1.97, 3.93, 11.67], [0.0, 1.97, 12.56], [-1.97, 3.93, 14.62], [0.0, 1.97, 15.47], [0.0, 0.0, 17.04], [-1.97, 5.9, 17.04], [-1.97, 3.93, 18.61], [0.0, 1.97, 19.46], [-1.97, 3.93, 21.51], [0.0, 1.97, 22.38], [-0.0, 7.86, 23.95], [1.97, 1.97, 23.95], [-1.96, 3.93, 25.53], [0.01, 1.97, 26.47], [1.97, 3.93, 7.41], [0.01, 5.89, 8.37], [0.01, 3.93, 10.03], [1.97, 5.89, 10.02], [1.97, 3.93, 11.67], [0.0, 5.9, 12.56], [1.97, 3.93, 14.62], [0.0, 5.9, 15.47], [0.0, 3.93, 17.04], [1.97, 5.9, 17.04], [1.97, 3.93, 18.61], [0.0, 5.9, 19.46], [1.97, 3.93, 21.51], [0.0, 5.9, 22.38], [0.01, 3.93, 23.95], [1.97, 5.89, 23.95], [1.97, 3.93, 25.53], [0.01, 5.9, 26.47], [2.09, 4.0, 48.26], [0.12, 5.96, 46.69], [0.12, 2.03, 46.69], [2.09, 3.99, 44.41], [-1.85, 4.0, 44.88], [0.12, 5.96, 42.62], [0.12, 2.03, 42.62], [2.08, 4.0, 40.64], [-1.85, 4.0, 40.64], [0.12, 5.96, 38.65], [0.12, 2.03, 38.65], [2.08, 4.0, 36.67], [-1.85, 4.0, 36.67], [0.12, 5.96, 34.68], [0.12, 2.03, 34.68], [2.09, 4.0, 32.44], [-1.84, 4.0, 32.9], [0.11, 5.96, 30.64], [0.11, 2.04, 30.64], [-1.84, 4.01, 29.13]], "largest_force_eV_per_A": 0.043}, "notes_on_the_results": {"warnings": ["TlBr's bare levels, and so the dipole, are those of its partly filled plane, and may be far from a real surface's. So may the line-up, where the crystals hardly bond.", "The comparison with measurements had no search of the whole zone, and took every spin–orbit shift from r²SCAN, so it doesn't test how the edges of TlBr are found here."]}, "run_times": ["structure search with the learned potential PET-MAD and D3 (56 atoms): 138 s on 16 vCPUs (AMD EPYC).", "r²SCAN+rVV10 potentials and edges of a bulk crystal in our DFT code, 2 runs (2 to 6 atoms): 4 to 5 s each on 16 vCPUs (AMD EPYC, Intel Xeon).", "HSE06 band edges of a bulk crystal in our DFT code (6 atoms): 16 s on 16 vCPUs (AMD EPYC).", "HSE06 band edges of a bulk crystal in our DFT code (2 atoms): 5 s on 16 vCPUs (AMD EPYC).", "r²SCAN+rVV10 relaxation of a slab in our DFT code, 3 runs (20 to 56 atoms): 34 to 289 s each on 16 vCPUs (AMD EPYC, Intel Xeon).", "r²SCAN+rVV10 single point of a slab in our DFT code, 3 runs (20 to 56 atoms): 15 to 60 s each on 16 vCPUs (AMD EPYC, Intel Xeon).", "HSE06 band edges of NdSF, at listed points and over the zone, in our DFT code (6 atoms): 10 s on 16 vCPUs (AMD EPYC).", "HSE06 band edges of TlBr, at listed points and over the zone, in our DFT code (2 atoms): 7 s on 16 vCPUs (AMD EPYC).", "HSE06 band edges of TlBr over the zone, without and with spin–orbit coupling, each started from r²SCAN, in our DFT code (2 atoms): 58 s on 16 vCPUs (Intel Xeon)."]}